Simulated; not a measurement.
{"series": "The size of Al on a site of Ge in crystals with a gap, at the charge 0", "what_changes": "the host", "about": "These values are gathered from the members' own records, and the series may have further members that aren't given here. A pair of members is compared in the methods that have both. The methods disagree on it if two put it in opposite orders, each by more than any stated margin, and it's otherwise too close to tell if one is within that margin. Signs are counted likewise. A percentage is null where the mean size is within the margin. Agreement between methods doesn't show that they're right.", "quantities": [{"quantity": "the relaxation volume, in Å³", "methods_and_checks": ["Plane-wave PAW DFT, from supercells' stresses, with each method on its own lattice. Against measurements, and as a share of their mean size, HSE06 missed the volumes of 12 dopants in Si, Ge, GaAs and diamond by 20% on average, the pressure shifts of 16 levels in Si, Ge, GaAs and InP by 19%, and the traceless dipoles of 6 defects in Si and diamond by 26%, with every clear sign right. Most of those levels' shifts are largely the band's own. No other host was checked, and so no oxide or nitride."], "members": [{"member": "quartz-type GeO2", "HSE06": 4.2, "DD-r²SCAN": 4.3, "HSEsol": 2.6}, {"member": "rutile GeO2", "HSE06": 0.7, "DD-r²SCAN": 1.0, "HSEsol": 0.6}], "agreement": {"margin": 0.7, "all methods": {"on_each_member's_sign": {"agree": 1, "disagree": 0, "too_close_to_tell": 1}, "on_each_pair's_order": {"agree": 1, "disagree": 0}}, "DD-r²SCAN against HSE06": {"on_each_member's_sign": {"agree": 1, "disagree": 0, "too_close_to_tell": 1}, "on_each_pair's_order": {"agree": 1, "disagree": 0}, "mean_difference": 0.2, "mean_absolute_difference_as_percent_of_the_mean_size": 8.2, "mean_absolute_difference_in_changes_between_members_as_percent_of_their_mean_size": 5.7}, "HSEsol against HSE06": {"on_each_member's_sign": {"agree": 1, "disagree": 0, "too_close_to_tell": 1}, "on_each_pair's_order": {"agree": 1, "disagree": 0}, "mean_difference": -0.85, "mean_absolute_difference_as_percent_of_the_mean_size": 34.7, "mean_absolute_difference_in_changes_between_members_as_percent_of_their_mean_size": 42.9}}}]}